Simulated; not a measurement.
{"series": "Interstitials at the intrinsic stacking fault on (1 1 1) in zinc-blende AlAs", "what_changes": "the guest", "about": "These values are gathered from the members' own records, and the series may have further members that aren't given here. A pair of members is compared in the methods that have both. The methods disagree on it if two put it in opposite orders, each by more than any stated margin, and it's otherwise too close to tell if one is within that margin. Signs are counted likewise. A percentage is null where the mean size is within the margin. Agreement between methods doesn't show that they're right.", "quantities": [{"quantity": "the segregation energy on the lowest site found in the fault's own layers, in eV", "methods_and_checks": [{"for": ["interstitial H, at a charge of +1", "interstitial Li, at a charge of +1", "interstitial Cu, at a charge of +1"], "about": "Each energy is against a site far from the fault, and is negative where the fault binds the guest. The fault is polar: in r²SCAN an electron's potential energy steps by +0.049 eV across it, as the height rises towards the cation face. So a positive guest lies 0.049 eV higher anywhere below the fault, until free carriers screen the step. Its energies are shifted to count from the crystal on the other side, with the repeated cell's own field taken out. Every method takes r²SCAN's step, so they agree more than they otherwise would. r²SCAN relaxed a member in the DFT code, with plane waves and PAW, and any other functional is a single point on that structure, scaled to its own volume but for HSE06 and TASK. No segregation energy has been checked against a measurement."}, {"for": ["interstitial He, neutral"], "about": "Each energy is against a site far from the fault, and is negative where the fault binds the guest. r²SCAN relaxed a member in the DFT code, with plane waves and PAW, and any other functional is a single point on that structure, scaled to its own volume but for HSE06 and TASK. No segregation energy has been checked against a measurement."}], "members": [{"member": "interstitial H, at a charge of +1", "r2SCAN": -0.04, "HSE06": -0.045, "PBEsol": -0.044}, {"member": "interstitial He, neutral", "r2SCAN": -0.185, "HSE06": -0.174, "PBEsol": -0.163}, {"member": "interstitial Li, at a charge of +1", "r2SCAN": 0.076, "HSE06": 0.067, "PBEsol": 0.032}, {"member": "interstitial Cu, at a charge of +1", "r2SCAN": 0.077, "HSE06": 0.164, "PBEsol": 0.123}], "agreement": {"margin": 0.01, "all methods": {"on_each_member's_sign": {"agree": 4, "disagree": 0}, "on_each_pair's_order": {"agree": 5, "disagree": 0, "too_close_to_tell": 1}}, "HSE06 against r2SCAN": {"on_each_member's_sign": {"agree": 4, "disagree": 0}, "on_each_pair's_order": {"agree": 5, "disagree": 0, "too_close_to_tell": 1}, "mean_difference": 0.021, "mean_absolute_difference_as_percent_of_the_mean_size": 29.6, "mean_absolute_difference_in_changes_between_members_as_percent_of_their_mean_size": 33.7}, "PBEsol against r2SCAN": {"on_each_member's_sign": {"agree": 4, "disagree": 0}, "on_each_pair's_order": {"agree": 5, "disagree": 0, "too_close_to_tell": 1}, "mean_difference": 0.005, "mean_absolute_difference_as_percent_of_the_mean_size": 30.7, "mean_absolute_difference_in_changes_between_members_as_percent_of_their_mean_size": 32.8}}}]}